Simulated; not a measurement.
{"formula": "K4HfS4", "space_group": "P-1", "property": "effective masses", "method": {"name": "r²SCAN+rVV10 without spin–orbit coupling or phonons, as the bare bands' conductivity masses, averaged over each edge's carriers at 300 K", "program": "The DFT code and BoltzTraP2 26.3.1", "known_error": "We have no test on bands as narrow as its holes', whose masses depend strongly on the functional, and whose real carriers often hop as small polarons, while in our tests the electrons' masses of 12 semiconductors were 8% off HSE06's."}, "notes": ["A carrier's mass is the harmonic mean over directions.", "The distance to the next band is the least at one k-point, among the states within 0.1 eV of the edge.", "Coordinates of k are in the reciprocal axes of the conventional cell.", "The remaining notes are on the crystal's structure and ground state.", "The gap in r²SCAN+rVV10 is typically 20 to 30% too narrow, by our tests."], "structure": {"cell": {"a": 7.538, "b": 7.901, "c": 10.595, "alpha": 74.2, "beta": 82.62, "gamma": 68.95}, "sites": [["K", "2i", 0.2114, 0.0074, 0.0612], ["K", "2i", 0.2153, 0.7201, 0.443], ["K", "2i", 0.2797, 0.5391, 0.8612], ["K", "2i", 0.2708, 0.0488, 0.652], ["Hf", "2i", 0.2397, 0.3457, 0.2548], ["S", "2i", 0.0453, 0.1531, 0.3196], ["S", "2i", 0.0458, 0.6664, 0.1707], ["S", "2i", 0.4226, 0.3153, 0.4306], ["S", "2i", 0.4715, 0.2209, 0.0987]], "relaxed_in": "r²SCAN+rVV10", "starting_structure": "a guess, made by putting other elements into another crystal's structure, and relaxing or resizing it with learned potentials"}, "values": {"electron_mass_mₑ": 0.58, "electron_masses_by_direction_mₑ": {"at 19° from [1−1−1]": 0.5, "at 9° from [110]": 0.59, "at 5° from [1−11]": 0.67}, "electron_density_of_states_mass_mₑ": 0.56, "effective_density_of_conduction_states_at_300_K_per_cm3": 1.1e+19, "conduction_bottom_at": "Γ", "distance_to_the_next_conduction_band_eV": 0.23, "hole_mass_mₑ": 9.2, "hole_masses_by_direction_mₑ": {"at 24° from [10−1]": 5.6, "at 10° from [111]": 9.6, "at 23° from [1−11]": 23}, "hole_density_of_states_mass_mₑ": 10, "effective_density_of_valence_states_at_300_K_per_cm3": 8.5e+20, "valence_top_at": "near k = (−0.44, 0.14, 0.24)", "distance_to_the_next_valence_band_eV": 0.0}, "ground_state": {"method": "r²SCAN+rVV10", "program": "dft", "energy_above_hull_meV_per_atom": 0, "magnetic_order": "none"}, "run_times": {"this_property": ["r²SCAN+rVV10 single point with band energies, 6 runs (18 atoms, 18 k-points): from 14 s (bands at 1 k-point) to 51 s (bands at 320 k-points) on 16 vCPUs, summing to 2.4 min.", "BoltzTraP2, band interpolation and Boltzmann transport (18 atoms, 8 bands, 466 irreducible k-points): 8 s on 4 vCPUs (AMD EPYC).", "Together these used 38 vCPU-minutes."]}}